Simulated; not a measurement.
{"formula": "SrGaAtO6", "space_group": "P-31c", "property": "Bader charges", "method": {"name": "r²SCAN, with Bader's analysis of the density", "program": "our DFT code", "known_error": "In our tests on over 100 crystals, our DFT code's and VASP's mean charges of an element differed by 0.01 e in the median, and by about 0.3 e at most, in perchlorates, where our DFT code's match a calculation with all the electrons."}, "notes": ["A Bader charge is not an oxidation state: in a salt it's usually smaller, and in an alloy it also counts how the atoms share the space.", "Our own script averages the atoms' charges, and gives any maximum of the density on a bond between two like atoms of a non-metal or metalloid to those atoms.", "The values leave out spin–orbit coupling.", "The remaining notes are on the crystal's structure and ground state.", "Nearly all the compounds of At from which the hull is built are copies of like elements' compounds, so a missing competing phase is likelier than usual.", "Spin–orbit coupling, left out unless a result names it, is strong in At. In our r²SCAN tests it raised four astatides' formation energies by 0.2 eV per At atom, lowered KAtF₄'s by as much, and narrowed the astatides' gaps by up to 0.9 eV.", "The gap in r²SCAN is typically 20 to 30% too narrow, by our tests."], "structure": {"cell": {"a": 5.259, "c": 10.868}, "sites": [["Sr", "2b", 0, 0, 0], ["Ga", "2c", "1/3", "2/3", 0.25], ["At", "2d", "2/3", "1/3", 0.25], ["O", "12i", 0.001, 0.3776, 0.147]], "relaxed_in": "r²SCAN", "starting_structure": "a guess, made by putting other elements into another crystal's structure, with its cell estimated from like compounds, by learned potentials and a fit to DFT's volumes"}, "values": {"mean_charges_e": {"Sr": 1.72, "Ga": 2.01, "At": 3.31, "O": -1.17}, "mean_basin_volumes_Å3": {"Sr": 17.9, "Ga": 7.0, "At": 11.4, "O": 15.6}}, "ground_state": {"method": "r²SCAN", "program": "our DFT code", "energy_above_hull_meV_per_atom": 64, "magnetic_order": "none"}, "run_times": {"this_property": ["Our DFT code, r²SCAN single point with Bader charges (18 atoms, 196 k-points): 37 s on 4 vCPUs (Intel Xeon)."]}}